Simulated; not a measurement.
{"series": "The cleavage of hcp crystals on (0 0 0 1), with Se on their sites, 1 in 4 cells", "what_changes": "the crystal", "about": "These values are gathered from the members' own records, and the series may have further members that aren't given here. A pair of members is compared in the methods that have both. The methods disagree on it if two put it in opposite orders, each by more than any stated margin, and it's otherwise too close to tell if one is within that margin. Signs are counted likewise. A percentage is null where the mean size is within the margin. Agreement between methods doesn't show that they're right.", "quantities": [{"quantity": "the change in the relaxed work of separation, in eV for each guest", "methods_and_checks": [{"for": ["Co"], "about": "The work of separation is the energy to part the crystal at a cut, per unit area, and so is the sum of the two new faces' energies. The rigid one moves the two sides apart with no atom relaxed, and the traction is its slope with the opening. The relaxed work's change for each guest is the guest's energy on the new face less that in the crystal, which is the segregation energy in Rice and Wang's theory of embrittlement. A negative one weakens the crystal. The number of guests is fixed, as in a fast fracture, and every cell is neutral. PBEsol relaxed a member in VASP 6.6.1 (a patched build), and any other functional is a single point on its structures, strained to its own lattice but for HSE06 and r²SCAN+rVV10. On the cases calculated so far, the main method missed its check against published measurements, most of them taken from abstracts or at second hand: against solutes' measured enthalpies of segregation to elements' surfaces, the sign was right in 63 of 69. The size was off by 85% (0.33 eV) at the median of 30, and typically 1.7 times the measured one, and the order was right in 87% of the pairs whose measurements differ by over 30%."}, {"for": ["Ru"], "about": "The work of separation is the energy to part the crystal at a cut, per unit area, and so is the sum of the two new faces' energies. The rigid one moves the two sides apart with no atom relaxed, and the traction is its slope with the opening. The relaxed work's change for each guest is the guest's energy on the new face less that in the crystal, which is the segregation energy in Rice and Wang's theory of embrittlement. A negative one weakens the crystal. The number of guests is fixed, as in a fast fracture, and every cell is neutral. r²SCAN relaxed a member in VASP 6.6.1 (a patched build), and any other functional is a single point on its structures, strained to its own lattice but for HSE06 and r²SCAN+rVV10. On the cases calculated so far, the main method missed its check against published measurements, most of them taken from abstracts or at second hand: against solutes' measured enthalpies of segregation to elements' surfaces, the sign was right in 63 of 69. The size was off by 85% (0.33 eV) at the median of 30, and typically 1.7 times the measured one, and the order was right in 87% of the pairs whose measurements differ by over 30%."}], "members": [{"member": "Co", "PBEsol": -1.95, "r2SCAN": -2.29, "RPBE": -2.08, "r2SCAN+rVV10": -2.27}, {"member": "Ru", "r2SCAN": -2.99, "PBEsol": -2.67, "RPBE": -2.71, "r2SCAN+rVV10": -2.99}], "agreement": {"margin": 0.03, "all methods": {"on_each_member's_sign": {"agree": 2, "disagree": 0}, "on_each_pair's_order": {"agree": 1, "disagree": 0}}, "r2SCAN against PBEsol": {"on_each_member's_sign": {"agree": 2, "disagree": 0}, "on_each_pair's_order": {"agree": 1, "disagree": 0}, "mean_difference": -0.33, "mean_absolute_difference_as_percent_of_the_mean_size": 14.3, "mean_absolute_difference_in_changes_between_members_as_percent_of_their_mean_size": 2.8}, "RPBE against PBEsol": {"on_each_member's_sign": {"agree": 2, "disagree": 0}, "on_each_pair's_order": {"agree": 1, "disagree": 0}, "mean_difference": -0.085, "mean_absolute_difference_as_percent_of_the_mean_size": 3.7, "mean_absolute_difference_in_changes_between_members_as_percent_of_their_mean_size": 12.5}, "r2SCAN+rVV10 against PBEsol": {"on_each_member's_sign": {"agree": 2, "disagree": 0}, "on_each_pair's_order": {"agree": 1, "disagree": 0}, "mean_difference": -0.32, "mean_absolute_difference_as_percent_of_the_mean_size": 13.9, "mean_absolute_difference_in_changes_between_members_as_percent_of_their_mean_size": 0.0}}}, {"quantity": "the change in the peak of the rigid traction, in per cent", "methods_and_checks": [{"for": ["Co"], "about": "The work of separation is the energy to part the crystal at a cut, per unit area, and so is the sum of the two new faces' energies. The rigid one moves the two sides apart with no atom relaxed, and the traction is its slope with the opening. The relaxed work's change for each guest is the guest's energy on the new face less that in the crystal, which is the segregation energy in Rice and Wang's theory of embrittlement. A negative one weakens the crystal. The number of guests is fixed, as in a fast fracture, and every cell is neutral. PBEsol relaxed a member in VASP 6.6.1 (a patched build), and any other functional is a single point on its structures, strained to its own lattice but for HSE06 and r²SCAN+rVV10. On the cases calculated so far, the main method missed its check against published measurements, most of them taken from abstracts or at second hand: against solutes' measured enthalpies of segregation to elements' surfaces, the sign was right in 63 of 69. The size was off by 85% (0.33 eV) at the median of 30, and typically 1.7 times the measured one, and the order was right in 87% of the pairs whose measurements differ by over 30%."}, {"for": ["Ru"], "about": "The work of separation is the energy to part the crystal at a cut, per unit area, and so is the sum of the two new faces' energies. The rigid one moves the two sides apart with no atom relaxed, and the traction is its slope with the opening. The relaxed work's change for each guest is the guest's energy on the new face less that in the crystal, which is the segregation energy in Rice and Wang's theory of embrittlement. A negative one weakens the crystal. The number of guests is fixed, as in a fast fracture, and every cell is neutral. r²SCAN relaxed a member in VASP 6.6.1 (a patched build), and any other functional is a single point on its structures, strained to its own lattice but for HSE06 and r²SCAN+rVV10. On the cases calculated so far, the main method missed its check against published measurements, most of them taken from abstracts or at second hand: against solutes' measured enthalpies of segregation to elements' surfaces, the sign was right in 63 of 69. The size was off by 85% (0.33 eV) at the median of 30, and typically 1.7 times the measured one, and the order was right in 87% of the pairs whose measurements differ by over 30%."}], "members": [{"member": "Co", "PBEsol": -25.0, "r2SCAN": -38.4, "RPBE": -30.6, "r2SCAN+rVV10": -36.5}, {"member": "Ru", "r2SCAN": -27.3, "PBEsol": -24.4, "RPBE": -27.3, "r2SCAN+rVV10": -26.1}], "agreement": {"margin": 1.0, "all methods": {"on_each_member's_sign": {"agree": 2, "disagree": 0}, "on_each_pair's_order": {"agree": 0, "disagree": 0, "too_close_to_tell": 1}}, "r2SCAN against PBEsol": {"on_each_member's_sign": {"agree": 2, "disagree": 0}, "on_each_pair's_order": {"agree": 0, "disagree": 0, "too_close_to_tell": 1}, "mean_difference": -8.15, "mean_absolute_difference_as_percent_of_the_mean_size": 33.0, "mean_absolute_difference_in_changes_between_members_as_percent_of_their_mean_size": null}, "RPBE against PBEsol": {"on_each_member's_sign": {"agree": 2, "disagree": 0}, "on_each_pair's_order": {"agree": 0, "disagree": 0, "too_close_to_tell": 1}, "mean_difference": -4.25, "mean_absolute_difference_as_percent_of_the_mean_size": 17.2, "mean_absolute_difference_in_changes_between_members_as_percent_of_their_mean_size": null}, "r2SCAN+rVV10 against PBEsol": {"on_each_member's_sign": {"agree": 2, "disagree": 0}, "on_each_pair's_order": {"agree": 0, "disagree": 0, "too_close_to_tell": 1}, "mean_difference": -6.6, "mean_absolute_difference_as_percent_of_the_mean_size": 26.7, "mean_absolute_difference_in_changes_between_members_as_percent_of_their_mean_size": null}}}]}